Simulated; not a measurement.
{"formula": "GdTc2P2", "space_group": "I4/mmm", "property": "magnetic ground state among collinear orders", "method": {"name": "r²SCAN", "program": "dft", "known_error": "On compounds whose moments are Gd's in our tests, it told rightly whether a magnet has a net moment or is an antiferromagnet in 74 of 88, and gave a net moment to 14 of the 68 antiferromagnets. Its competing phases and elements may have used any of our builds. Put on one zero, their energies agreed within 0.13 meV per atom in nine of ten, but about one magnetic run in fifty ended in another state."}, "notes": ["The moments are spins alone, and a site's is that within a sphere whose radius is about 0.4 of its atom's shortest bond.", "r²SCAN can choose the wrong magnetic order in a metal."], "caution": "Some of these results are doubtful; see the notes after them.", "values": {"magnetic_order": "ferromagnetic", "kind_of_order_is_decided_in_this_method": false, "net_moment_μB_per_formula_unit": 7.12, "magnetisation_T": 1.01, "site_moments_μB": {"Gd": 7.09, "Tc": -0.04}, "spin_polarisation_at_fermi_level_percent": -4, "list_of_orders": [{"order": "parallel spins", "energy_meV_per_magnetic_atom": 0}, {"order": "spins opposed in half of the Gd–Gd pairs at 4.14 Å and half at 5.62 Å", "energy_meV_per_magnetic_atom": 2.0}, {"order": "spins opposed in all of the Gd–Gd pairs at 4.14 Å and half at 5.62 Å", "energy_meV_per_magnetic_atom": 2.0}, {"order": "spins opposed in none of the Gd–Gd pairs at 4.14 Å and all at 5.62 Å", "energy_meV_per_magnetic_atom": 7.0}]}, "structure": {"cell": {"a": 4.136, "c": 9.587}, "sites": [["Gd", "2a", 0, 0, 0], ["Tc", "4d", 0, 0.5, 0.25], ["P", "4e", 0, 0, 0.3663]], "relaxed_in": "r²SCAN", "starting_structure": "a guess, made by putting other elements into another crystal's structure, and relaxing or resizing it with learned potentials"}, "ground_state": {"method": "r²SCAN", "program": "dft", "energy_above_hull_meV_per_atom": 22}, "notes_on_the_results": {"notes": ["By their coarse meshes of k-points, the list's energies can be several meV off.", "The polarisation is averaged over about 0.1 eV, and is negative since it favours the minority spin.", "The magnetic order is undecided, since the lowest states are too close to rank with confidence. One of them has opposed spins and no net moment, and the values are for another.", "This is the lowest state found from four collinear starts. The list's distances and energies, per Gd, are from rougher runs with fewer k-points, on the structure relaxed from parallel spins. With the two compared states relaxed and with the full k-points, the best other state lies 2.4 meV per Gd higher."]}}